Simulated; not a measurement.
{"formula": "Ti5VMn6", "space_group": "Immm", "property": "magnetocrystalline anisotropy and orbital moments", "method": {"name": "r²SCAN with spin–orbit coupling, in the projected form, by second variation, summed by tetrahedra, without the spins' canting", "program": "dft", "known_error": "On 20 ferromagnetic metals in our tests, given their measured structures and orders, it had the measured easy direction for 16 and the anisotropy constant within a factor of two for 10, but another order can reverse its sign. r²SCAN has no unique form for spins that can tilt. On 60 random magnets with small cells, in the DFT code but with smearing, older PAW data and coarser k-meshes, the spin–orbit part in its multicollinear form, which we trust less, differed from the projected form's by a median of 21%, and had the other sign for 6."}, "notes": ["The anisotropy field is 2K/M, the magnetic hardness is √(K/μ₀M²), and the bound on the energy product is for a coercivity as large as that field.", "The anisotropy is for 0 K, and includes the dipolar energy. We haven't tested the orbital moments against measurements.", "The remaining notes are on the crystal's structure and ground state.", "A non-collinear magnetic order, of which none was calculated, may be lower.", "r²SCAN can give a metal moments that are too large, or that the real one lacks, and can choose the wrong order."], "values": {"anisotropy_constant_MJ_per_m3": 0.031, "anisotropy_energy_meV_per_magnetic_atom": 0.0046, "easy_axis": "c", "hard_axis": "a", "direction_is_clear_of_the_k_point_error": true, "anisotropy_field_T": 0.23, "magnetic_hardness_parameter": 0.58, "bound_on_the_energy_product_kJ_per_m3": 23, "spin_magnetisation_T": 0.34, "orbital_moments_μB": {"spins along c": {"Ti1": -0.012, "Ti2": -0.01, "Ti3": -0.01, "V": -0.023, "Mn1": 0.011, "Mn2": 0.01}, "spins along b": {"Ti1": -0.011, "Ti2": -0.011, "Ti3": -0.009, "V": -0.023, "Mn1": 0.01, "Mn2": 0.01}}}, "structure": {"cell": {"a": 4.24, "b": 6.05, "c": 12.826}, "sites": [["Ti", "2a", 0, 0, 0], ["Ti", "4i", 0, 0, 0.3293], ["Ti", "4j", 0.5, 0, 0.1676], ["V", "2d", 0.5, 0, 0.5], ["Mn", "4h", 0, 0.241, 0.5], ["Mn", "8l", 0, 0.2534, 0.163]], "relaxed_in": "r²SCAN", "starting_structure": "a guess, made by putting other elements into another crystal's structure, and relaxing or resizing it with learned potentials"}, "ground_state": {"method": "r²SCAN", "program": "dft", "energy_above_hull_meV_per_atom": 6, "magnetic_order": "ferrimagnetic"}, "notes_on_the_results": {"notes": ["In the calculated order, spins are opposed in all of the Mn2–V pairs at 2.57 Å and in all of the Mn1–V pairs at 2.57 Å. An element's sites are numbered as they come in the structure. The real crystal's pattern can be another.", "Spin–orbit coupling is added to the collinear state by second variation. In r²SCAN the spin moments within atomic spheres are Ti1 −0.87, Ti2 −0.83, Ti3 −0.85, V −1.79, Mn1 2.51, Mn2 1.99 μB. The magnetic atoms are taken to be those of V, Mn1 and Mn2.", "The easiest direction is c. Spins along b cost 0.0046 meV per magnetic atom more, and along a, the hardest, 0.0085. The barrier between the first two is K = 0.0311 MJ/m³, to within about 0.0044 from the k-points and how they are summed.", "In meV per magnetic atom, the energy along b less that along c is made of +0.0027 from spin–orbit coupling in second variation with smearing, +0.0004 from removing the smearing and +0.0014 from the dipolar fields between the atoms (without a sample's shape). Half the change in each element's spin–orbit energy is Ti +0.0007, V −0.0011, Mn +0.0031. That splits what two elements cause together equally between them, and would add up to the first part if second order were exact.", "Orbital moments are means over a site's atoms, projected on orthogonalised (Löwdin) atomic orbitals, in second variation, and positive where parallel to the atom's spin.", "The dipolar part is summed over the spin density of the run without spin–orbit coupling. It leaves out each atom's field on itself, taking an atom to be all the points that lie nearest to it. With touching spheres as the atoms, it would be +0.0015 meV per magnetic atom, in place of +0.0014.", "In its projected form, r²SCAN sees the spin density only along the direction that is being tested, so a tilt of the spins away from that direction has no exchange field. Symmetry lets the spins cant when they lie along some of these directions. The projected form leaves out the energy of that canting, which can exceed the whole anisotropy, and reverse its sign.", "The finest k-mesh has 1,944 points. The directions' energies are summed on it by tetrahedra, which have no smearing but converge more slowly with the k-mesh. The density, the spin and orbital moments and the elements' shares have a Gaussian smearing of 0.1 eV. The PAW data and the cutoff, of 528 eV, are the defaults of the DFT code."]}, "run_times": {"this_property": ["r²SCAN single point (12 atoms, 243 k-points, spin-polarised): 68 s on 4 vCPUs (Intel Xeon).", "NumPy and SciPy, dipolar sum over the spin density: 12 s on 4 vCPUs (Intel Xeon).", "r²SCAN single point with force-theorem magnetic anisotropy, continued from the converged state (12 atoms, 243 k-points, 1,944-point k-mesh for the non-self-consistent bands, spin-polarised): 16 min on 4 vCPUs (Intel Xeon).", "Together these used 71 vCPU-minutes."]}}